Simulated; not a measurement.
{"material": "Fd-3m MgAl₂O₄(111) on R-3m MgB₉N(0001)", "family": "junctions of semiconductors and insulators", "design": {"substrate": "MgB9N", "film": "MgAl2O4", "fit": 1}, "method": "One abrupt interface between two stoichiometric slabs in vacuum, at 0 K, with the film strained to the substrate. Indices are on the axes of each space group's standard setting. Each crystal was relaxed beforehand in r²SCAN+rVV10 in VASP. The learned potential PET-MAD ranked its faces and endings, and with D3 chose the arrangement, and but for magnetic metals and some other magnets set the film's thinning and inner displacements and each slab's far face, which DFT holds as they are. r²SCAN+rVV10 in our DFT code (PAW, 480 eV, dipole correction) relaxed up to 6 Å on each side of the interface, and the same atoms of each slab alone, for up to three pairs of endings. The values are those of the pair with the highest work of separation less the cost of its two cuts, which is the potential's less what the bare slabs gain in DFT. Band edges are those of the unstrained bulk crystals in HSE06, plus any spin–orbit shift from r²SCAN in VASP, lined up by the atoms' potentials in each slab's middle, and followed to the interface along any field there.", "check_against_measurements": {"summary": "The valence offsets were compared with published measurements on 103 pairs, whatever face was measured, and the conduction offsets on 40, many of them derived from measured gaps. They were 0.91 and 0.93 eV off (root mean square). Half of the valence offsets were within 0.38 eV, but 19 missed by over 1 eV, and the worst by 3.9 eV. Sorted afterwards, those with a face that is said to be made neutral by a partly filled plane, or with a warning of a field, did no better than predicting no change, and those with a gap of over 6 eV were about 1.2 eV off. The work and the dipole are unchecked. About a fifth of the library was added after this comparison: most of its magnets, ordered alloys and semimetals, every crystal of over 24 atoms, and those with Pr, Nd or a noble gas.", "properties": {"valence offset": {"bar": "missed, with a mean error in a change of 0.92 eV, against a bar of 0.35 and 1.76 for predicting no change", "least_change_taken_as_resolved": "0.95 eV"}, "conduction offset": {"bar": "missed, with a mean error in a change of 0.70 eV, against a bar of 0.35 and 1.42 for predicting no change", "least_change_taken_as_resolved": "0.95 eV"}}}, "known_limit": "Our DFT code often warns that a k-mesh, which is shifted off Γ, lacks the crystal's symmetry. For 107 bulk crystals with that warning, the HSE06 gaps were within 0.1 eV of VASP's. Its effect on the slabs is untested.", "warnings": ["Nothing tests how far the two crystals would react in time, or whether this interface could be grown. Other faces, endings or oxygen contents can give very different values."], "caution": "Some of these results are doubtful; see the notes after them.", "substrate": {"formula": "MgB9N", "space_group": "R-3m", "lattice_lengths_A": [5.476, 5.476, 19.963], "face": "(0001)", "cells_in_the_ending": 1, "outer_planes_before_relaxing": "MgB₃, B₃ at 1.4 Å, N at 2.1 Å, B₃ at 2.4 Å", "on_the_relaxed_bare_face": "each element's outermost atom lies at a depth of 0.0 Å for B, 0.1 Å for Mg and 2.2 Å for N", "hse06_gap_eV": 2.35, "r2scan_rvv10_gap_without_spin_orbit_coupling_eV": 1.86, "spin_orbit_coupling_included": false, "bare_ionisation_energy_eV": 5.39, "bare_electron_affinity_eV": 3.04}, "film": {"formula": "MgAl2O4", "space_group": "Fd-3m", "lattice_lengths_A": [8.062, 8.062, 8.062], "face": "(111)", "cells_in_the_ending": 2, "outer_planes_before_relaxing": "Al, Mg₂ at 0.6 Å, O₈ at 1.3 Å, Al₆ at 2.3 Å", "on_the_relaxed_bare_face": "each element's outermost atom lies at a depth of 0.0 Å for Al, 0.3 Å for Mg and 0.8 Å for O", "note": "The lattice lengths are the unstrained crystal's, and the bare levels the strained film's.", "hse06_gap_eV": 7.27, "r2scan_rvv10_gap_without_spin_orbit_coupling_eV": 6.22, "spin_orbit_coupling_included": false, "bare_ionisation_energy_eV": 5.17, "bare_electron_affinity_eV": -2.1}, "fit": "2 cells of MgAl₂O₄(111) on 2 of MgB₉N(0001), with [1-10] along [1-210], in 51.9 Å² and 244 atoms; the film is strained by −3.9% and −3.9% in the plane and +1.9% along its normal", "values": {"valence_offset_eV": -3.38, "conduction_offset_eV": 1.53, "work_of_separation_J_per_m2": 3.13, "shortest_distance_across_A": 1.61, "interface_dipole_eV": -3.6, "alignment": "straddling (type I), with the lower conduction edge in MgB₉N and the higher valence edge in MgB₉N"}, "standard_errors": {"valence_offset_eV": 0.26, "conduction_offset_eV": 0.26, "interface_dipole_eV": 0.26}, "definitions": {"valence_offset_eV": "The film's valence edge less the substrate's.", "conduction_offset_eV": "The film's conduction edge less the substrate's.", "work_of_separation_J_per_m2": "The energy to part the interface into two relaxed slabs, with the film still strained.", "shortest_distance_across_A": "The shortest distance between an atom of the substrate and one of the film.", "interface_dipole_eV": "How far joining raises the film's levels against the substrate's, from where a common vacuum level puts them.", "standard_errors": "Rough allowances for tied endings, a field in a slab, charge in r²SCAN's bands or a semimetal's gap on the k-mesh. They aren't statistical, and leave out the method's own error."}, "search": ["the learned potential PET-MAD, with D3's dispersion, relaxed 32 placings, and has a work of separation of 3.14 J/m² for this one", "MgB₉N ends, before relaxing and in one cell of its face, in MgB₃, B₃ at 1.4 Å, N at 2.1 Å, B₃ at 2.4 Å", "MgAl₂O₄(111) is made neutral by a partly filled outer plane, and ends, before relaxing and in 2 cells of its face, in Al, Mg₂ at 0.6 Å, O₈ at 1.3 Å, Al₆ at 2.3 Å"], "other_endings": [], "bonding": "shortest distance across 1.61 Å (O–B, the film's atom first); contacts within 1.17 times their covalent radii and 0.7 Å of both atoms' shortest: O–B 5.8 per nm² at 1.61–1.62 Å, Al–B 5.8 per nm² at 2.02–2.04 Å, O–Mg 3.9 per nm² at 2.03–2.10 Å, Mg–B 11.6 per nm² at 2.50–2.63 Å", "structure": {"cell_A": [[5.476, 0.0, 0.0], [0.0, 9.484, 0.0], [0.0, 0.0, 51.2]], "symbols": "Mg B B B B B B N B B B B B B N B B B B B B Mg Mg B B B B B B N B B B B B B N B B B B B B Mg Mg B B B B B B N B B B B B B N B B B B B B Mg Mg B B B B B B N B B B B B B N B B B B B B Mg Mg B B B B B B N B B B B B B N B B B B B B Mg Mg B B B B B B N B B B B B B N B B B B B B Mg Al Mg Mg O O O O O O O O Al Al Al Al Al Al O O O O O O O O Mg Mg Al Al Mg Mg O O O O O O O O Al Al Al Al Al Al O O O O O O O O Mg Mg Al Al Mg Mg O O O O O O O O Al Al Al Al Al Al O O O O O O O O Mg Mg Al Al Mg Mg O O O O O O O O Al Al Al Al Al Al O O O O O O O O Mg Mg Al", "substrate_atoms": 132, "positions_from_the_learned_potential_A": [[2.71, 4.75, 6.54], [3.55, 2.05, 6.64], [1.94, 2.05, 6.65], [2.74, 0.66, 6.65], [4.6, 2.66, 7.79], [0.87, 2.66, 7.79], [0.0, 4.17, 7.79], [2.74, 4.74, 8.6], [1.45, 4.0, 8.88], [4.03, 4.0, 8.87], [0.0, 1.49, 8.88], [4.02, 2.32, 9.49], [1.46, 2.32, 9.49], [2.74, 0.1, 9.49], [2.74, 1.58, 9.84], [0.88, 3.67, 10.54], [4.59, 3.67, 10.54], [0.0, 2.14, 10.54], [1.87, 4.24, 11.79], [3.61, 4.24, 11.79], [-0.0, 1.01, 11.79], [2.74, 1.58, 11.93], [5.48, 3.16, 13.09], [0.87, 0.5, 13.23], [4.6, 0.5, 13.23], [2.74, 3.74, 13.23], [1.85, 1.07, 14.49], [3.62, 1.07, 14.49], [2.74, 2.6, 14.49], [5.48, 3.16, 15.18], [4.19, 2.42, 15.52], [1.28, 2.42, 15.52], [5.48, 4.64, 15.52], [1.28, 0.74, 16.16], [4.19, 0.74, 16.16], [2.74, 3.26, 16.16], [0.0, 0.0, 16.5], [3.62, 2.09, 17.19], [1.85, 2.09, 17.19], [2.74, 0.56, 17.19], [4.6, 2.66, 18.44], [0.87, 2.66, 18.44], [-0.0, 4.17, 18.44], [0.0, 0.0, 18.58], [2.74, 1.58, 19.74], [0.87, 3.66, 19.89], [4.6, 3.66, 19.89], [5.48, 2.16, 19.89], [1.86, 4.21, 21.13], [3.62, 4.21, 21.13], [5.47, 1.03, 21.18], [2.74, 1.57, 21.85], [1.46, 0.86, 22.23], [4.01, 0.86, 22.23], [2.74, 3.03, 22.2], [1.29, 3.87, 22.79], [4.18, 3.86, 22.79], [5.48, 1.69, 22.85], [0.0, 3.17, 23.12], [0.91, 0.56, 23.96], [4.57, 0.56, 23.97], [2.74, 3.65, 23.93], [1.86, 1.07, 25.42], [3.61, 1.07, 25.41], [2.74, 2.6, 25.41], [0.0, 2.97, 25.19], [5.45, 0.01, 6.54], [0.81, 6.79, 6.64], [4.67, 6.79, 6.65], [0.0, 5.4, 6.65], [1.87, 7.4, 7.79], [3.61, 7.4, 7.79], [2.74, 8.91, 7.79], [0.0, 9.48, 8.6], [4.19, 8.74, 8.88], [1.29, 8.74, 8.87], [2.74, 6.23, 8.88], [1.28, 7.06, 9.49], [4.19, 7.06, 9.49], [0.0, 4.84, 9.49], [0.0, 6.32, 9.84], [3.62, 8.41, 10.54], [1.86, 8.41, 10.54], [2.74, 6.89, 10.54], [4.6, 8.98, 11.79], [0.87, 8.98, 11.79], [2.74, 5.75, 11.79], [0.0, 6.32, 11.93], [2.74, 7.9, 13.09], [3.61, 5.25, 13.23], [1.87, 5.25, 13.23], [-0.0, 8.48, 13.23], [4.59, 5.81, 14.49], [0.89, 5.81, 14.49], [5.48, 7.35, 14.49], [2.74, 7.9, 15.18], [1.45, 7.16, 15.52], [4.02, 7.16, 15.52], [2.74, 9.39, 15.52], [4.02, 5.48, 16.16], [1.45, 5.48, 16.16], [0.0, 8.0, 16.16], [2.74, 4.74, 16.5], [0.89, 6.83, 17.19], [4.59, 6.83, 17.19], [5.48, 5.3, 17.19], [1.87, 7.4, 18.44], [3.61, 7.4, 18.44], [2.74, 8.91, 18.44], [2.74, 4.74, 18.58], [5.48, 6.32, 19.74], [3.61, 8.41, 19.89], [1.87, 8.41, 19.89], [2.74, 6.9, 19.89], [4.59, 8.99, 21.15], [0.89, 8.99, 21.15], [2.74, 5.75, 21.11], [5.48, 6.33, 21.84], [4.19, 5.57, 22.14], [1.28, 5.57, 22.14], [0.0, 7.83, 22.17], [4.01, 8.68, 22.81], [1.47, 8.67, 22.81], [2.74, 6.41, 22.76], [2.74, 7.89, 23.12], [3.58, 5.19, 23.77], [1.89, 5.19, 23.77], [5.48, 8.57, 23.81], [4.67, 5.87, 24.72], [0.8, 5.88, 24.72], [5.47, 7.26, 24.74], [2.74, 8.05, 25.2], [2.74, 7.89, 44.66], [2.74, 4.59, 44.31], [0.0, 0.14, 44.29], [4.19, 3.92, 43.53], [2.74, 6.41, 43.79], [1.29, 3.92, 43.53], [1.47, 8.61, 43.78], [0.0, 1.68, 43.47], [4.02, 8.62, 43.78], [2.74, 1.56, 43.5], [0.0, 6.34, 43.49], [4.17, 7.05, 42.51], [2.74, 0.1, 42.49], [1.32, 7.05, 42.51], [1.37, 2.41, 42.58], [0.0, 4.7, 42.61], [4.11, 2.41, 42.58], [2.74, 7.9, 41.68], [0.0, 3.18, 41.51], [1.25, 5.65, 41.34], [2.74, 2.96, 41.35], [4.23, 5.65, 41.34], [3.97, 0.83, 41.34], [0.0, 7.79, 41.39], [1.52, 0.83, 41.35], [2.74, 4.7, 40.68], [0.0, 0.03, 40.65], [2.74, 1.58, 40.15], [0.0, 6.31, 40.14], [2.74, 7.9, 39.7], [0.0, 3.16, 39.64], [4.24, 7.03, 38.89], [2.74, 0.15, 38.89], [1.24, 7.04, 38.89], [1.51, 2.29, 38.89], [0.0, 4.89, 38.89], [3.98, 2.29, 38.89], [2.74, 4.74, 38.74], [0.0, 9.48, 38.74], [4.11, 0.79, 37.76], [2.74, 3.16, 37.76], [1.37, 0.79, 37.76], [1.37, 5.53, 37.76], [0.0, 7.9, 37.76], [4.11, 5.53, 37.76], [2.74, 1.58, 36.78], [0.0, 6.32, 36.78], [1.24, 8.77, 36.63], [2.74, 6.17, 36.63], [4.24, 8.77, 36.63], [3.97, 4.03, 36.63], [0.0, 1.42, 36.63], [1.5, 4.02, 36.63], [2.74, 7.9, 35.91], [0.0, 3.16, 35.91], [2.74, 4.74, 35.39], [0.0, 9.48, 35.39], [2.74, 1.58, 34.87], [0.0, 6.32, 34.87], [4.24, 0.71, 34.15], [2.74, 3.31, 34.14], [1.24, 0.71, 34.14], [1.51, 5.45, 34.15], [0.0, 8.05, 34.14], [3.98, 5.45, 34.14], [2.74, 7.9, 34.0], [0.0, 3.16, 34.0], [4.11, 3.95, 33.02], [2.74, 6.32, 33.02], [1.37, 3.95, 33.02], [1.37, 8.69, 33.02], [0.0, 1.58, 33.02], [4.11, 8.69, 33.02], [2.74, 4.74, 32.04], [0.0, 9.48, 32.04], [1.24, 2.45, 31.89], [2.74, 9.33, 31.89], [4.24, 2.44, 31.89], [3.97, 7.19, 31.89], [0.0, 4.59, 31.89], [1.5, 7.19, 31.89], [2.74, 1.58, 31.08], [0.0, 6.32, 31.28], [2.74, 7.94, 30.7], [0.0, 3.11, 30.65], [2.74, 4.71, 30.14], [0.0, 0.02, 30.12], [4.22, 3.79, 29.41], [2.74, 6.5, 29.53], [1.26, 3.79, 29.41], [1.54, 8.67, 29.42], [0.0, 1.7, 29.26], [3.94, 8.67, 29.42], [2.74, 1.58, 29.06], [0.0, 6.3, 29.4], [4.08, 7.13, 28.47], [2.74, 9.47, 28.14], [1.4, 7.13, 28.47], [1.36, 2.36, 28.1], [0.0, 4.68, 28.45], [4.12, 2.36, 28.1], [2.74, 7.84, 27.26], [0.0, 3.22, 27.19], [1.32, 5.57, 27.44], [2.74, 3.09, 26.94], [4.16, 5.57, 27.44], [4.02, 0.82, 26.95], [0.0, 7.8, 27.44], [1.45, 0.82, 26.96], [2.74, 4.92, 26.23], [0.0, 9.28, 26.21], [0.0, 6.29, 26.55]], "relaxed_positions_A": [[2.71, 4.75, 6.54], [3.55, 2.05, 6.64], [1.94, 2.05, 6.65], [2.74, 0.66, 6.65], [4.6, 2.66, 7.79], [0.87, 2.66, 7.79], [0.0, 4.17, 7.79], [2.74, 4.74, 8.6], [1.45, 4.0, 8.88], [4.03, 4.0, 8.87], [0.0, 1.49, 8.88], [4.02, 2.32, 9.49], [1.46, 2.32, 9.49], [2.74, 0.1, 9.49], [2.74, 1.58, 9.84], [0.88, 3.67, 10.54], [4.59, 3.67, 10.54], [0.0, 2.14, 10.54], [1.87, 4.24, 11.79], [3.61, 4.24, 11.79], [0.0, 1.01, 11.79], [2.74, 1.58, 11.93], [5.48, 3.16, 13.09], [0.87, 0.5, 13.23], [4.6, 0.5, 13.23], [2.74, 3.74, 13.23], [1.85, 1.07, 14.49], [3.62, 1.07, 14.49], [2.74, 2.6, 14.49], [5.48, 3.16, 15.18], [4.19, 2.42, 15.52], [1.28, 2.42, 15.52], [5.48, 4.64, 15.52], [1.28, 0.74, 16.16], [4.19, 0.74, 16.16], [2.74, 3.26, 16.16], [0.0, 0.0, 16.5], [3.62, 2.09, 17.19], [1.85, 2.09, 17.19], [2.74, 0.56, 17.19], [4.6, 2.66, 18.44], [0.87, 2.66, 18.44], [0.0, 4.17, 18.44], [0.0, 0.0, 18.58], [2.74, 1.58, 19.74], [0.87, 3.66, 19.89], [4.6, 3.66, 19.89], [5.48, 2.16, 19.89], [1.85, 4.22, 21.14], [3.62, 4.22, 21.14], [5.48, 1.04, 21.17], [2.74, 1.58, 21.82], [1.47, 0.86, 22.21], [4.01, 0.86, 22.21], [2.74, 3.04, 22.19], [1.29, 3.87, 22.8], [4.19, 3.87, 22.8], [5.48, 1.7, 22.84], [0.0, 3.17, 23.12], [0.91, 0.57, 23.95], [4.56, 0.57, 23.95], [2.74, 3.65, 23.92], [1.88, 1.05, 25.4], [3.6, 1.05, 25.4], [2.74, 2.59, 25.39], [0.0, 2.95, 25.19], [5.45, 0.01, 6.54], [0.81, 6.79, 6.64], [4.67, 6.79, 6.65], [0.0, 5.4, 6.65], [1.87, 7.4, 7.79], [3.61, 7.4, 7.79], [2.74, 8.91, 7.79], [0.0, 9.48, 8.6], [4.19, 8.74, 8.88], [1.29, 8.74, 8.87], [2.74, 6.23, 8.88], [1.28, 7.06, 9.49], [4.19, 7.06, 9.49], [0.0, 4.84, 9.49], [0.0, 6.32, 9.84], [3.62, 8.41, 10.54], [1.86, 8.41, 10.54], [2.74, 6.89, 10.54], [4.6, 8.98, 11.79], [0.87, 8.98, 11.79], [2.74, 5.75, 11.79], [0.0, 6.32, 11.93], [2.74, 7.9, 13.09], [3.61, 5.25, 13.23], [1.87, 5.25, 13.23], [0.0, 8.48, 13.23], [4.59, 5.81, 14.49], [0.89, 5.81, 14.49], [5.48, 7.35, 14.49], [2.74, 7.9, 15.18], [1.45, 7.16, 15.52], [4.02, 7.16, 15.52], [2.74, 9.39, 15.52], [4.02, 5.48, 16.16], [1.45, 5.48, 16.16], [0.0, 8.0, 16.16], [2.74, 4.74, 16.5], [0.89, 6.83, 17.19], [4.59, 6.83, 17.19], [5.48, 5.3, 17.19], [1.87, 7.4, 18.44], [3.61, 7.4, 18.44], [2.74, 8.91, 18.44], [2.74, 4.74, 18.58], [5.48, 6.32, 19.74], [3.61, 8.41, 19.89], [1.87, 8.41, 19.89], [2.74, 6.9, 19.89], [4.59, 8.99, 21.15], [0.89, 8.99, 21.15], [2.74, 5.75, 21.12], [5.48, 6.33, 21.83], [4.19, 5.57, 22.13], [1.29, 5.57, 22.13], [0.0, 7.83, 22.16], [4.01, 8.67, 22.81], [1.47, 8.67, 22.81], [2.74, 6.42, 22.76], [2.74, 7.9, 23.12], [3.58, 5.2, 23.77], [1.9, 5.2, 23.77], [5.48, 8.57, 23.8], [4.67, 5.88, 24.7], [0.8, 5.88, 24.7], [5.48, 7.27, 24.72], [2.74, 8.08, 25.19], [2.74, 7.88, 44.68], [2.74, 4.59, 44.33], [0.0, 0.13, 44.31], [4.19, 3.92, 43.55], [2.74, 6.4, 43.82], [1.29, 3.92, 43.55], [1.47, 8.61, 43.8], [0.0, 1.68, 43.49], [4.02, 8.61, 43.8], [2.74, 1.55, 43.52], [0.0, 6.33, 43.52], [4.17, 7.05, 42.53], [2.74, 0.09, 42.51], [1.32, 7.05, 42.53], [1.37, 2.4, 42.6], [0.0, 4.7, 42.63], [4.11, 2.4, 42.6], [2.74, 7.89, 41.7], [0.0, 3.18, 41.53], [1.25, 5.64, 41.37], [2.74, 2.96, 41.37], [4.23, 5.64, 41.37], [3.97, 0.82, 41.37], [0.0, 7.78, 41.41], [1.52, 0.82, 41.37], [2.74, 4.69, 40.71], [0.0, 0.03, 40.67], [2.74, 1.58, 40.17], [0.0, 6.3, 40.16], [2.74, 7.9, 39.72], [0.0, 3.15, 39.66], [4.24, 7.03, 38.91], [2.74, 0.14, 38.91], [1.24, 7.03, 38.91], [1.51, 2.28, 38.91], [0.0, 4.89, 38.91], [3.98, 2.29, 38.91], [2.74, 4.73, 38.76], [0.0, 9.48, 38.76], [4.11, 0.78, 37.78], [2.74, 3.15, 37.78], [1.37, 0.78, 37.78], [1.37, 5.52, 37.78], [0.0, 7.89, 37.78], [4.11, 5.52, 37.78], [2.74, 1.57, 36.8], [0.0, 6.31, 36.8], [1.24, 8.76, 36.65], [2.74, 6.16, 36.65], [4.24, 8.76, 36.65], [3.97, 4.02, 36.65], [0.0, 1.42, 36.65], [1.5, 4.02, 36.65], [2.74, 7.89, 35.93], [0.0, 3.15, 35.93], [2.74, 4.73, 35.41], [0.0, 9.48, 35.41], [2.74, 1.57, 34.89], [0.0, 6.31, 34.89], [4.24, 0.7, 34.17], [2.74, 3.31, 34.17], [1.24, 0.71, 34.16], [1.51, 5.44, 34.17], [0.0, 8.05, 34.17], [3.98, 5.45, 34.16], [2.74, 7.9, 34.02], [0.0, 3.15, 34.02], [4.11, 3.94, 33.04], [2.74, 6.31, 33.04], [1.37, 3.94, 33.04], [1.37, 8.68, 33.04], [0.0, 1.57, 33.04], [4.11, 8.69, 33.04], [2.74, 4.73, 32.06], [0.0, 9.48, 32.06], [1.24, 2.44, 31.91], [2.74, 9.32, 31.91], [4.24, 2.44, 31.91], [3.97, 7.18, 31.91], [0.0, 4.58, 31.91], [1.5, 7.18, 31.91], [2.74, 1.57, 31.09], [-0.0, 6.31, 31.29], [2.74, 7.94, 30.72], [0.0, 3.1, 30.66], [2.74, 4.71, 30.15], [0.0, 0.01, 30.14], [4.22, 3.78, 29.42], [2.74, 6.49, 29.54], [1.26, 3.78, 29.42], [1.53, 8.67, 29.43], [0.0, 1.69, 29.27], [3.94, 8.67, 29.42], [2.74, 1.58, 29.06], [0.0, 6.3, 29.4], [4.08, 7.12, 28.47], [2.74, 9.47, 28.14], [1.4, 7.12, 28.47], [1.36, 2.35, 28.11], [0.0, 4.68, 28.45], [4.12, 2.35, 28.11], [2.74, 7.85, 27.28], [0.0, 3.21, 27.2], [1.31, 5.56, 27.42], [2.74, 3.08, 26.92], [4.17, 5.56, 27.42], [4.03, 0.82, 26.95], [0.0, 7.79, 27.42], [1.45, 0.82, 26.95], [2.74, 4.92, 26.24], [0.0, 9.27, 26.21], [0.0, 6.28, 26.51]], "largest_force_eV_per_A": 0.021}, "notes_on_the_results": {"warnings": ["The slab of MgB₉N carries a field, by which its levels are put 0.12 eV lower at the interface than in its middle. The values are less sure for that.", "Alone, the slab of MgB₉N has states deep in its gap, as a face that isn't fully reconstructed does. Its bare levels, the dipole and the work may therefore be far from a real surface's, and so may the line-up where the crystals hardly bond.", "The slab of MgAl₂O₄ carries a field, by which its levels are put 1.73 eV lower at the interface than in its middle. The values are less sure for that.", "In the slab of MgAl₂O₄, the elements' potentials have shifted from the bulk's by amounts that differ by 0.25 eV, and their mean places its edges.", "Alone, the slab of MgAl₂O₄ has states deep in its gap, as a face that isn't fully reconstructed does. Its bare levels, the dipole and the work may therefore be far from a real surface's, and so may the line-up where the crystals hardly bond.", "The joined cell has next to no gap in r²SCAN, so the offsets depend on how the states there are filled."]}, "run_times": ["structure search with the learned potential PET-MAD and D3 (244 atoms): 753 s on 16 vCPUs (AMD EPYC).", "r²SCAN+rVV10 potentials and edges of a bulk crystal in our DFT code, 2 runs (14 to 22 atoms): 4 s each on 16 vCPUs (AMD EPYC).", "HSE06 band edges of a bulk crystal in our DFT code, 2 runs (14 to 22 atoms): 10 to 11 s each on 16 vCPUs (Intel Xeon).", "r²SCAN+rVV10 relaxation of a slab in our DFT code, 4 runs (112 to 244 atoms): 91 to 626 s each on 16 vCPUs (AMD EPYC).", "r²SCAN+rVV10 single point of a slab in our DFT code, 3 runs (112 to 244 atoms): 27 to 153 s each on 16 vCPUs (AMD EPYC, Intel Xeon)."]}